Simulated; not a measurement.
{"material": "amorphous Si₅₀Y₄₁Al₉ oxide", "family": "silicate, aluminate and oxynitride glasses", "design": {"Al": 9, "Mg": 0, "Sr": 0, "La": 0, "Y": 41, "Sc": 0, "Ta": 0, "Ti": 0, "nitrogen": 0}, "nominal_atomic_percent": {"Si": 18.18, "Y": 14.91, "Al": 3.27, "O": 63.64}, "method": "One small cell of this glass, which a learned potential quenched from the melt. r²SCAN in the DFT code relaxed the atoms without spin, in a cell whose volume the potential had set, and HSE06 was run on the result. A gap lies between a cell's highest filled and lowest empty levels at Γ, so tail and defect states count. The formation energy is from the elements' crystals and O₂ and N₂ molecules, with no correction. The quench is many orders of magnitude faster than any real melt's, and the glass has no hydrogen or pores, so a deposited film may be denser or lighter. This composition may crystallise or unmix when it is really melted.", "check_against_measurements": "None of these values has been checked against measurements.", "atoms_in_the_cell": {"Al": 2, "O": 51, "Si": 15, "Y": 12}, "shows_crystalline_order": false, "formation_energy_ev_per_atom": -3.294, "r2scan_gap_ev": 4.478, "hse06_gap_ev": 5.571, "relaxation": {"converged": true, "steps": 9, "energy_change_ev": -0.136, "largest_force_left_ev_per_angstrom": 0.035}, "structure_from_the_learned_potential": {"cubic_cell_side_angstrom": 10.285, "positions_angstrom": {"Al": [[6.125, 0.436, 4.26], [8.854, 5.722, 4.736]], "O": [[1.606, 9.854, 1.574], [5.868, 6.814, 2.566], [5.736, 4.352, 1.473], [6.565, 2.689, 6.683], [10.01, 8.267, 2.239], [4.682, 1.149, 4.989], [3.821, 8.951, 8.326], [0.672, 5.602, 7.827], [6.411, 10.066, 2.594], [7.613, 0.634, 5.171], [8.457, 5.891, 0.646], [8.346, 10.111, 8.196], [3.646, 5.86, 1.411], [3.65, 6.274, 8.531], [9.657, 9.546, 5.426], [0.049, 6.42, 5.436], [1.124, 8.22, 6.92], [8.909, 5.476, 3.008], [2.182, 4.312, 2.687], [3.375, 1.114, 9.556], [5.736, 9.112, 5.08], [3.962, 0.605, 2.237], [10.184, 9.312, 9.976], [2.244, 0.907, 7.257], [1.763, 1.847, 2.817], [5.955, 1.842, 0.906], [8.091, 3.312, 1.629], [8.367, 0.907, 0.17], [6.009, 7.55, 7.59], [9.564, 1.026, 3.361], [0.1, 4.004, 1.007], [2.345, 9.857, 4.155], [8.573, 4.491, 5.984], [7.774, 8.488, 0.084], [0.705, 1.452, 9.282], [8.957, 7.394, 7.539], [2.208, 3.384, 8.345], [5.134, 9.737, 0.224], [2.552, 3.172, 5.129], [9.894, 1.643, 6.168], [6.01, 5.068, 6.052], [1.406, 7.289, 0.339], [5.529, 0.58, 8.128], [4.251, 5.183, 3.958], [7.757, 7.142, 4.706], [5.776, 6.533, 10.26], [0.226, 3.648, 4.308], [7.435, 4.301, 8.399], [6.191, 2.556, 3.437], [3.836, 7.576, 6.177], [2.34, 6.951, 3.478]], "Si": [[3.053, 5.637, 2.953], [7.172, 4.19, 6.777], [5.393, 0.386, 1.509], [4.351, 7.451, 7.73], [0.158, 6.917, 7.034], [9.054, 4.707, 1.565], [0.713, 8.566, 0.953], [5.285, 5.912, 1.326], [1.659, 3.231, 3.76], [8.59, 9.729, 9.794], [9.218, 0.803, 4.903], [4.45, 10.235, 9.126], [2.176, 1.802, 8.663], [6.493, 3.031, 1.946], [2.466, 0.356, 2.742]], "Y": [[2.075, 5.466, 9.651], [0.64, 3.64, 6.462], [7.469, 6.481, 9.053], [7.554, 8.835, 6.328], [7.869, 7.585, 2.128], [10.059, 1.814, 1.334], [0.287, 10.167, 7.544], [5.456, 6.857, 4.814], [3.688, 9.87, 6.014], [7.071, 1.906, 8.713], [0.831, 8.208, 4.257], [4.832, 3.28, 5.114]]}}, "structure_relaxed_by_dft": {"cubic_cell_side_angstrom": 10.285, "positions_angstrom": {"Al": [[6.125, 0.47, 4.281], [8.88, 5.678, 4.726]], "O": [[1.571, 9.925, 1.585], [5.846, 6.862, 2.494], [5.794, 4.384, 1.567], [6.58, 2.684, 6.644], [10.072, 8.226, 2.253], [4.688, 1.171, 5.029], [3.846, 8.953, 8.341], [0.689, 5.598, 7.817], [6.392, 10.108, 2.619], [7.632, 0.585, 5.179], [8.476, 5.845, 0.637], [8.327, 10.072, 8.207], [3.644, 5.792, 1.369], [3.66, 6.262, 8.454], [9.699, 9.538, 5.411], [0.081, 6.405, 5.399], [1.157, 8.202, 6.883], [8.911, 5.438, 2.991], [2.043, 4.451, 2.757], [3.284, 1.047, 9.628], [5.733, 9.124, 5.085], [3.946, 0.643, 2.265], [10.158, 9.322, 10.01], [2.218, 0.925, 7.29], [1.747, 1.926, 2.804], [5.916, 1.87, 0.927], [8.093, 3.259, 1.645], [8.305, 0.875, 0.171], [6.033, 7.555, 7.579], [9.56, 1.033, 3.365], [0.089, 3.939, 0.997], [2.317, 9.937, 4.174], [8.589, 4.506, 6.016], [7.77, 8.438, 0.097], [0.656, 1.477, 9.294], [8.989, 7.382, 7.5], [2.25, 3.381, 8.44], [5.145, 9.747, 0.249], [2.519, 3.2, 5.131], [9.867, 1.628, 6.191], [6.03, 5.076, 6.013], [1.474, 7.357, 0.307], [5.427, 0.67, 8.159], [4.256, 5.148, 3.919], [7.772, 7.118, 4.646], [5.741, 6.421, 10.176], [0.166, 3.626, 4.359], [7.432, 4.288, 8.374], [6.21, 2.526, 3.478], [3.862, 7.612, 6.169], [2.514, 7.061, 3.435]], "Si": [[3.076, 5.664, 2.929], [7.17, 4.185, 6.757], [5.375, 0.41, 1.533], [4.378, 7.466, 7.713], [0.184, 6.903, 7.0], [9.048, 4.65, 1.557], [0.74, 8.59, 0.961], [5.286, 5.907, 1.294], [1.608, 3.286, 3.779], [8.554, 9.698, 9.811], [9.228, 0.784, 4.903], [4.411, 10.237, 9.176], [2.142, 1.795, 8.707], [6.492, 3.018, 1.984], [2.436, 0.426, 2.754]], "Y": [[2.11, 5.496, 9.605], [0.638, 3.598, 6.487], [7.485, 6.479, 9.043], [7.581, 8.798, 6.278], [7.925, 7.5, 2.163], [10.03, 1.757, 1.304], [0.285, 10.14, 7.539], [5.429, 6.868, 4.754], [3.704, 9.897, 6.025], [7.072, 1.887, 8.659], [0.916, 8.187, 4.268], [4.813, 3.3, 5.116]]}}, "run_times": ["a learned potential's quench at 7 K/ps in LAMMPS, 4 melts to a run, 4 runs (396 to 399 atoms): 3,747 to 5,920 s each on 4 vCPUs (AMD EPYC).", "a learned potential's quench of 6 small cells in LAMMPS (80 atoms): 313 s on 4 vCPUs (AMD EPYC).", "r²SCAN relaxation, 6 runs (77 to 80 atoms): 24 to 135 s each on 16 vCPUs (Intel Xeon).", "r²SCAN single point, 6 runs (77 to 80 atoms): 5 to 13 s each on 16 vCPUs (Intel Xeon).", "HSE06 single point, 6 runs (77 to 80 atoms): 16 to 34 s each on 16 vCPUs (Intel Xeon)."]}